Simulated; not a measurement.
{"reaction": "Cu(P(CH3)3)Cp + HI → Cu(P(CH3)3)I + CpH", "what": "Protolysis in the gas: the I of HI takes the place of Cp on Cu, and that leaves with its H.", "abbreviations": {"CpH": "cyclopentadiene, C5H6", "Cp": "cyclopentadienyl, C5H5"}, "about": "One reaction of two uncharged molecules in the gas. The first is a precursor for atomic layer or chemical vapour deposition, a fragment of one or the product of its earlier exchanges, and the other a co-reactant, etchant, by-product or radical that it may meet. Such reactions run where doses overlap, and are only analogues of those on a surface. The reaction was listed by rule, so the same pair may react faster in another way, and its molecules may never have been made. Each is taken as a monomer, though some, such as BH3 and many of Al's, dimerise. Formulas show which atoms are joined, and no multiple bonds.", "method": {"program": "PySCF 2.15.1, in Gaussian basis sets with density fitting. Elements beyond Kr have scalar-relativistic core potentials, and lighter ones no relativity.", "search": "The learned potential OrbMol-v2 searched each molecule's shapes, conformers and spins. It sought the path from random guesses with the bonds half made, and by drawing the free molecules together, and followed each saddle down on both sides. Isomers of one complex are taken to interconvert freely.", "structures": "The lowest few forms of each molecule and the lowest path's saddles were relaxed in ωB97X-D3(BJ), in def2-TZVP with def2-SVP on C and H. So were that path's intermediates, and the reactants' complex and the deepest one where the potential binds them by over 34 kJ/mol, in one whole spin. That functional also gave the harmonic vibrations (by finite differences), the dipoles, the Mayer bond orders and the Hirshfeld charges, whose free atoms are spherical, spin-restricted Hartree–Fock ones.", "energies": "Single points on those structures in def2-TZVPD, with no counterpoise correction. ωB97M-V is the main method, and each molecule has the spin that is lowest in it. Open shells are unrestricted, and so is a singlet saddle, pair's complex or molecule with a partly filled d shell, where ωB97X-D3(BJ) finds that lower. Those states were tested for stability only in that functional, from which the others start. The d⁰ molecules of Cr, Ru and Os were tested too, unless a doubt says otherwise, but are taken as open shells only where all four functionals prefer that by 8 kJ/mol or more, since exact exchange favours it. Other singlet molecules are restricted and untested. r²SCAN has no exact exchange, and usually puts barriers too low. Spin–orbit coupling is left out, but for the levels of free O, OH and halogen atoms, which are from separate first-order PBE0 runs in our DFT code.", "thermal_terms": "Ideal gases at 1 bar, of rigid rotors with unscaled harmonic vibrations, each in one conformer. The entropy of modes under about 100 cm⁻¹ is damped by Grimme's formula. All the methods share these terms.", "rates": "Transition-state theory from the free reactants over each saddle, with Eckart's tunnelling. That is in series with their meeting, as hard spheres 5 Å across, and with the products' parting, by detailed balance with such a meeting (or for a single product, with its falling apart at kT/h). They're forward rates, in the limit of high pressure, with any complex in a steady state. An error of 10 kJ/mol changes one eightfold at 300 °C. The shared entropies' error can be tenfold too, and isn't in the spread."}, "known_errors": ["Against measurements on small molecules, ωB97M-V missed three of our five marks. Its reaction enthalpies are off by 7 kJ/mol on average (8%) in 27 cases with no transition metal, which passed, and by 20 (24%) in 14 with one, which missed. Its 16 rates of abstraction are off threefold on average, which passed. Its 12 other rates are off twentyfold, and their changes between like cases by 106%, which missed. The worst are its only two of transition metals: Ti(NMe2)4 with NH3 is ten million times too slow, for no known reason, and Fe(CO)4 with H2, which changes spin, 20,000 times too fast. Its 20 activation energies are off by 7 kJ/mol (42%), which missed. In that order CCSD(T), which lacks that Ti case, is off by 6%, 16%, elevenfold, eightfold and 21%. Four more cases have no calculated rate. Nearly all the rates are of silanes and germanes, and none is of Mo, W, Ru, Rh or Ir, nor of an exchange between centres, a silylation, an addition to an oxo or a transfer of O.", "In 47 random cases with a rate, most of them small, a separate search from other random starts gave one over ten times higher in 1 (2%), by 300,000 times, and over ten times lower in 2.", "DFT refines only the potential's lowest saddle for a stage, unless that fails. "], "molecules": {"Cu(P(CH3)3)Cp": {"spin": "singlet", "reacting_bonds": ["Cu–C 2.22 Å, order 0.27; summed over that group's 5 donor atoms, 1.34"], "charges_e": ["Cu +0.28"], "dipole_D": 5.79, "symmetry_number": 1}, "HI": {"spin": "singlet", "reacting_bonds": ["H–I 1.61 Å, order 0.99"], "dipole_D": 0.51, "symmetry_number": 1}, "Cu(P(CH3)3)I": {"spin": "singlet", "reacting_bonds": ["Cu–I 2.40 Å, order 1.01"], "charges_e": ["Cu +0.17"], "dipole_D": 9.85, "symmetry_number": 3}, "CpH": {"spin": "singlet", "reacting_bonds": ["H–C 1.11 Å, order 0.92"], "dipole_D": 0.49, "symmetry_number": 2}}, "reaction_enthalpy_at_298_K_kJ_mol": {"ωB97M-V": -77.7, "PW6B95-D3(BJ)": -74.9, "PBE0-D3(BJ)": -82.0, "r²SCAN-D4": -64.9, "range": "17.1 kJ/mol, 23% of their mean size", "signs": "agree"}, "of_which_zero_point_kJ_mol": 14.2, "reaction_entropy_at_298_K_J_mol_K": 15.0, "ωB97M-V_reaction_free_energy_at_1_bar_kJ_mol": {"100 °C": -83.5, "200 °C": -85.1, "300 °C": -86.6, "400 °C": -87.8}, "paths": [{"whole_spin": "singlet", "tries": 176, "path": "The lowest found. A lower one may exist.", "stages": [{"saddle_between": "the reactants' complex and the products' complex, by descents on the potential, whose saddle is like this one", "imaginary_mode_cm-1": "62i", "enthalpy_over_the_free_reactants_at_298_K_kJ_mol": {"ωB97M-V": 9.7, "PW6B95-D3(BJ)": 0.8, "PBE0-D3(BJ)": -10.7, "r²SCAN-D4": -0.4, "range": "20.4 kJ/mol, of values near zero", "signs": "differ"}, "of_which_zero_point_kJ_mol": 1.5, "entropy_at_298_K_J_mol_K": -154.5, "parting": ["Cu–C 2.14 Å, order 0.38; summed over that group's 5 donor atoms, 1.03", "H–I 1.67 Å, order 0.81"], "forming": ["Cu–I 3.38 Å, order 0.05", "H–C 1.87 Å, order 0.14"], "charge_on_the_first_reactants_atoms_e": 0.05, "structure_Å": "Cu 0.00 0.00 0.00; C 2.29 -0.31 -2.52; H 2.65 0.09 -3.48; H 2.04 -1.37 -2.63; H 3.09 -0.22 -1.77; P 0.83 0.60 -1.94; C -0.30 0.55 -3.36; H 0.20 0.90 -4.28; H -0.66 -0.47 -3.51; H -1.17 1.20 -3.16; C 1.40 2.33 -1.94; H 2.17 2.45 -1.17; H 0.56 2.99 -1.69; H 1.81 2.61 -2.92; C 0.06 -0.11 2.14; H 0.86 0.53 2.50; C 0.06 -1.53 2.16; H 0.90 -2.16 2.46; C -1.22 -1.98 1.77; H -1.57 -3.02 1.79; C -2.03 -0.85 1.48; H -3.07 -0.86 1.17; C -1.25 0.31 1.71; H -1.62 1.34 1.69; I -0.48 -2.97 -1.55; H -0.81 -2.45 0.01"}], "lowest_complexes_found": [{"what": "the products' complex", "enthalpy_over_the_free_reactants_at_298_K_kJ_mol": {"ωB97M-V": -122.4, "PW6B95-D3(BJ)": -117.5, "PBE0-D3(BJ)": -134.4, "r²SCAN-D4": -129.0, "range": "16.9 kJ/mol, 13% of their mean size", "signs": "agree"}, "entropy_at_298_K_J_mol_K": -143.8, "parting": ["Cu–C 2.11 Å, order 0.43; summed over that group's 5 donor atoms, 0.87", "H–I 3.23 Å, order 0.00"], "forming": ["Cu–I 2.49 Å, order 0.78", "H–C 1.10 Å, order 0.92"], "charge_on_the_first_reactants_atoms_e": 0.4}]}], "rates": {"°C": [100, 200, 300, 400], "log10_rate_constant_cm3_per_molecule_and_s": {"ωB97M-V": [-15.9, -15.5, -15.2, -15.0], "PW6B95-D3(BJ)": [-14.7, -14.5, -14.4, -14.3], "PBE0-D3(BJ)": [-13.1, -13.3, -13.4, -13.4], "r²SCAN-D4": [-14.5, -14.4, -14.3, -14.2], "range": [2.8, 2.2, 1.8, 1.6]}, "ωB97M-V_log10_chance_per_collision": [-6.3, -6.0, -5.7, -5.5], "ωB97M-V_limited_at_300_°C_by": "a saddle", "ωB97M-V_tunnelling_factor_at_the_highest_saddle": [1.0, 1.0, 1.0, 1.0]}, "run_times": ["search over shapes, conformers and spins, with the learned potential OrbMol-v2, 4 runs (2 to 24 atoms): 7 to 81 s each on 4 vCPUs (AMD EPYC, Intel Xeon).", "ωB97X-D3(BJ) relaxations and vibrations, and single points in four functionals, in PySCF, 2 runs (15 to 24 atoms): 714 to 1,854 s each on 8 vCPUs (AMD EPYC).", "ωB97X-D3(BJ) relaxations and vibrations, and single points in four functionals, in PySCF, 2 runs (2 to 11 atoms): 11 to 154 s each on 4 vCPUs (AMD EPYC).", "search for a reaction's path, with the learned potential OrbMol-v2, 2 runs (26 atoms): 1,054 to 1,057 s each on 16 vCPUs (AMD EPYC).", "ωB97X-D3(BJ) saddle search and vibrations, and single points in four functionals, in PySCF (26 atoms): 2,414 s on 16 vCPUs (AMD EPYC).", "ωB97X-D3(BJ) relaxation of a complex, its vibrations, and single points in four functionals, in PySCF (26 atoms): 2,622 s on 16 vCPUs (Intel Xeon)."]}